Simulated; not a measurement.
{"material": "Cmcm ScGe(111) on P-3m1 ZrSe₂(0001)", "family": "metals on semiconductors and insulators", "design": {"substrate": "ZrSe2", "film": "ScGe", "fit": 1}, "method": "One abrupt interface between two stoichiometric slabs in vacuum, at 0 K, with the film strained to the substrate. Indices are on the axes of each space group's standard setting. Each crystal was relaxed beforehand in r²SCAN+rVV10 in VASP. The learned potential PET-MAD ranked its faces and endings, and with D3 chose the arrangement, and but for magnetic metals and some other magnets set the film's thinning and inner displacements and each slab's far face, which DFT holds as they are. r²SCAN+rVV10 in our DFT code (PAW, 480 eV, dipole correction) relaxed up to 6 Å on each side of the interface, and the same atoms of each slab alone, for up to three pairs of endings. The values are those of the pair with the highest work of separation less the cost of its two cuts, which is the potential's less what the bare slabs gain in DFT. Band edges are those of the unstrained bulk crystals in HSE06, plus any spin–orbit shift from r²SCAN in VASP, lined up by the atoms' potentials in each slab's middle, and followed to the interface along any field there.", "check_against_measurements": {"summary": "The barriers were compared with published measurements on 249 pairs, whatever face was measured and with a pair's two barriers related by its measured gap, and were 0.45 eV off for electrons and 0.53 for holes (root mean square), with the largest misses on wide gaps. Their differences between two substrates under one metal beat predicting none, though for electrons only narrowly without the gaps of over 5 eV, but those between two metals on one substrate didn't: they were 0.44 eV off against 0.38, though 70% of those measured at 0.2 eV or more had the right sign. The works were compared with those of 62 pairs, mostly from liquid drops on ceramics or glass and then raised by 28% (the median by which the solid metals' calculated surface energies exceed their liquids' measured surface tensions), and were 0.76 J/m² too high on average, most of all on nitrides, SiC and diamond, and their differences were worse than predicting none (1.04 against 0.54 J/m²). The dipole is unchecked. Where two metals' barriers were calculated to differ by 0.65 eV or more, the measured difference was typically a third of that, so a ranking of metals is the calculation's, and may not hold in real contacts. The 25 electron barriers that were calculated at 0.6 eV or less, with 1.5 eV or more for holes, were 0.5 eV too low on average. About a fifth of the library was added after this comparison: most of its magnets, ordered alloys and semimetals, every crystal of over 24 atoms, and those with Pr, Nd or a noble gas. Eleven electron barriers with those metals, seven of them Cr's, were then 0.77 eV off, or 0.43 without Cr on BN, which was 2.2 eV too low. Three more were stopped unfinished.", "properties": {"electron barrier": {"bar": "missed, with an error in a change of substrate of 0.63 eV, against a bar of 0.40 and 1.31 for predicting no change", "least_change_taken_as_resolved": "0.65 eV"}, "hole barrier": {"bar": "missed, with an error in a change of substrate of 0.80 eV, against a bar of 0.40 and 1.71 for predicting no change", "least_change_taken_as_resolved": "0.8 eV"}}, "failed": {"a barrier's change between two metals on one substrate": "an error of 0.44 eV, against a bar of 0.40 and 0.38 for predicting no change", "work of separation": "an error in a change of 1.04 J/m², against a bar of 0.45 and 0.54 for predicting no change"}}, "known_limit": "Against measurements of liquid metals on crystals with a gap, this method's works of separation did worse than predicting no change. They are those of ideal, clean faces, and can be many times the measured ones, above all on diamond, SiC and nitrides.", "warnings": ["Nothing tests how far the two crystals would react in time, or whether this interface could be grown. Other faces, endings or oxygen contents can give very different values."], "caution": "Some of these results are doubtful; see the notes after them.", "substrate": {"formula": "ZrSe2", "space_group": "P-3m1", "lattice_lengths_A": [3.796, 3.796, 6.192], "face": "(0001)", "cells_in_the_ending": 1, "outer_planes_before_relaxing": "Se, Zr at 1.6 Å", "on_the_relaxed_bare_face": "each element's outermost atom lies at a depth of 0.0 Å for Se and 1.6 Å for Zr", "hse06_gap_eV": 0.85, "r2scan_rvv10_gap_without_spin_orbit_coupling_eV": 0.6, "spin_orbit_coupling_included": true, "bare_ionisation_energy_eV": 5.94, "bare_electron_affinity_eV": 5.1}, "film": {"formula": "ScGe", "space_group": "Cmcm", "lattice_lengths_A": [4.009, 10.064, 3.758], "face": "(111)", "cells_in_the_ending": 1, "outer_planes_before_relaxing": "ScGe, ScGe at 0.8 Å, ScGe at 2.7 Å", "on_the_relaxed_bare_face": "each element's outermost atom lies at a depth of 0.0 Å for Ge and 0.3 Å for Sc", "note": "The lattice lengths are the unstrained crystal's, and the bare levels the strained film's.", "bare_work_function_eV": 4.18}, "fit": "3 cells of ScGe(111) on 7 of ZrSe₂(0001), with [11-2] along [1-100], in 87.3 Å² and 144 atoms; the film is strained by +2.1% and −0.5% in the plane and −0.1% along its normal", "values": {"electron_barrier_eV": 0.16, "hole_barrier_eV": 0.69, "work_of_separation_J_per_m2": 0.72, "shortest_distance_across_A": 2.69, "interface_dipole_eV": -1.07}, "standard_errors": {"electron_barrier_eV": 0.2, "hole_barrier_eV": 0.2, "interface_dipole_eV": 0.2}, "definitions": {"electron_barrier_eV": "The substrate's conduction edge less the Fermi level.", "hole_barrier_eV": "The Fermi level less the substrate's valence edge.", "work_of_separation_J_per_m2": "The energy to part the interface into two relaxed slabs, with the film still strained.", "shortest_distance_across_A": "The shortest distance between an atom of the substrate and one of the film.", "interface_dipole_eV": "How far joining raises the film's levels against the substrate's, from where a common vacuum level puts them.", "standard_errors": "Rough allowances for tied endings, a field in a slab, charge in r²SCAN's bands or a semimetal's gap on the k-mesh. They aren't statistical, and leave out the method's own error."}, "search": ["the learned potential PET-MAD, with D3's dispersion, relaxed 32 placings, and has a work of separation of 0.88 J/m² for this one", "ZrSe₂ ends, before relaxing and in one cell of its face, in Se, Zr at 1.6 Å", "ScGe ends, before relaxing and in one cell of its face, in ScGe, ScGe at 0.8 Å, ScGe at 2.7 Å"], "other_endings": [], "bonding": "shortest distance across 2.69 Å (Sc–Se, the film's atom first); contacts within 1.17 times their covalent radii and 0.7 Å of both atoms' shortest: Sc–Se 6.9 per nm² at 2.69–3.03 Å", "structure": {"cell_A": [[0.0, 6.575, 0.0], [-13.286, -3.287, 0.0], [0.0, 0.0, 50.4]], "symbols": "Se Zr Se Se Zr Se Se Zr Se Se Zr Se Se Zr Se Se Zr Se Se Zr Se Se Zr Se Se Zr Se Se Zr Se Se Zr Se Se Zr Se Se Zr Se Se Zr Se Se Zr Se Se Zr Se Se Zr Se Se Zr Se Se Zr Se Se Zr Se Se Zr Se Se Zr Se Se Zr Se Se Zr Se Se Zr Se Se Zr Se Se Zr Se Se Zr Se Ge Sc Sc Ge Ge Sc Sc Ge Ge Sc Sc Ge Ge Sc Sc Ge Ge Sc Sc Ge Ge Sc Sc Ge Ge Sc Sc Ge Ge Sc Sc Ge Ge Sc Sc Ge Ge Sc Sc Ge Ge Sc Sc Ge Ge Sc Sc Ge Ge Sc Sc Ge Ge Sc Sc Ge Ge Sc Sc Ge", "substrate_atoms": 84, "positions_from_the_learned_potential_A": [[-9.49, 1.1, 7.45], [-11.39, -0.01, 9.01], [-11.39, 2.19, 10.57], [-9.49, 1.1, 13.59], [-11.39, -0.0, 15.16], [-11.39, 2.19, 16.72], [-9.49, 1.1, 19.78], [-11.39, -0.0, 21.35], [-11.39, 2.19, 22.92], [-9.5, 1.09, 25.88], [-11.39, 0.03, 27.45], [-11.31, 2.22, 29.14], [-5.69, 1.1, 7.45], [-7.6, -0.01, 9.01], [-7.59, 2.19, 10.57], [-5.69, 1.1, 13.59], [-7.59, -0.0, 15.16], [-7.59, 2.19, 16.72], [-5.69, 1.1, 19.78], [-7.59, -0.0, 21.35], [-7.59, 2.19, 22.92], [-5.72, 1.1, 25.87], [-7.6, -0.04, 27.41], [-7.59, 2.18, 29.02], [-7.59, 4.38, 7.45], [-9.49, 3.28, 9.01], [-9.49, -1.09, 10.57], [-7.59, 4.38, 13.59], [-9.49, 3.29, 15.16], [-9.49, -1.1, 16.72], [-7.59, 4.38, 19.78], [-9.49, 3.29, 21.35], [-9.49, -1.1, 22.92], [-7.58, 4.38, 25.88], [-9.51, 3.29, 27.36], [-9.5, -1.11, 29.02], [-1.9, 1.1, 7.45], [-3.8, -0.01, 9.01], [-3.8, 2.19, 10.57], [-1.9, 1.1, 13.59], [-3.8, -0.0, 15.16], [-3.8, 2.19, 16.72], [-1.9, 1.1, 19.78], [-3.8, -0.0, 21.35], [-3.8, 2.19, 22.92], [-1.85, 1.09, 25.92], [-3.84, 0.03, 27.38], [-3.79, 2.18, 28.99], [-3.79, 4.38, 7.45], [-5.7, 3.28, 9.01], [-5.7, -1.09, 10.57], [-3.8, 4.38, 13.59], [-5.69, 3.29, 15.16], [-5.69, -1.1, 16.72], [-3.8, 4.38, 19.78], [-5.69, 3.29, 21.35], [-5.69, -1.1, 22.92], [-3.76, 4.39, 25.88], [-5.64, 3.3, 27.42], [-5.71, -1.09, 29.1], [-11.39, -2.19, 7.45], [-0.0, 6.57, 9.01], [-0.0, 2.19, 10.57], [-11.39, -2.19, 13.59], [0.0, 0.0, 15.16], [-0.0, 2.19, 16.72], [-11.39, -2.19, 19.78], [0.0, 0.0, 21.35], [-0.0, 2.19, 22.92], [-11.4, -2.16, 25.89], [-13.23, 3.29, 27.46], [-13.26, -1.09, 29.14], [-13.28, 1.1, 7.45], [-1.9, 3.28, 9.01], [-1.9, 5.48, 10.57], [-13.29, 1.1, 13.59], [-1.9, 3.29, 15.16], [-1.9, 5.48, 16.72], [-13.29, 1.1, 19.78], [-1.9, 3.29, 21.35], [-1.9, 5.48, 22.92], [-13.28, 1.11, 25.93], [-1.9, 3.27, 27.44], [-1.91, 5.51, 29.04], [-1.97, 5.56, 42.95], [-12.69, 0.98, 42.63], [-4.58, 4.29, 42.14], [-2.02, 3.13, 42.2], [-0.23, 3.4, 40.21], [-2.14, 5.43, 40.12], [-2.97, 2.24, 39.54], [-4.91, 4.23, 39.4], [-3.02, 4.59, 37.62], [-0.52, 3.32, 37.49], [-1.35, 0.13, 36.88], [-3.29, 2.14, 36.76], [-1.42, 2.48, 34.96], [-3.35, 4.5, 34.86], [-13.02, 1.3, 34.33], [-1.63, 0.03, 34.16], [-4.27, 3.58, 32.28], [-1.72, 2.38, 32.18], [-2.45, 5.69, 31.67], [-13.23, 1.13, 31.65], [-10.83, -1.02, 42.95], [-8.26, 4.27, 42.63], [-0.15, 1.0, 42.14], [-10.88, 3.13, 42.2], [-9.09, 3.4, 40.21], [-11.0, -1.15, 40.12], [-11.82, 2.24, 39.54], [-0.48, 0.95, 39.4], [-11.87, -1.98, 37.62], [-9.38, 3.32, 37.49], [-10.21, 0.13, 36.88], [-12.15, 2.14, 36.76], [-10.28, 2.47, 34.92], [-12.2, -2.07, 34.83], [-8.59, -1.99, 34.32], [-10.5, 0.03, 34.09], [-13.14, -2.98, 32.25], [-10.63, 2.39, 32.1], [-11.31, -0.83, 31.31], [-8.76, 4.39, 31.6], [-6.4, 2.27, 42.95], [-3.84, 0.98, 42.63], [-9.01, 1.0, 42.14], [-6.45, -0.16, 42.2], [-4.66, 0.11, 40.21], [-6.57, 2.14, 40.12], [-7.39, -1.05, 39.54], [-9.33, 0.95, 39.4], [-7.44, 1.31, 37.62], [-4.95, 0.03, 37.49], [-5.78, 3.42, 36.88], [-7.72, -1.15, 36.76], [-5.85, -0.81, 34.92], [-7.78, 1.21, 34.83], [-4.16, 1.3, 34.32], [-6.07, 3.32, 34.14], [-8.73, 0.3, 32.22], [-6.15, -0.91, 32.07], [-6.89, 2.43, 31.61], [-4.35, 1.12, 31.58]], "relaxed_positions_A": [[-9.49, 1.1, 7.45], [-11.39, -0.01, 9.01], [-11.39, 2.19, 10.57], [-9.49, 1.1, 13.59], [-11.39, 0.0, 15.16], [-11.39, 2.19, 16.72], [-9.49, 1.1, 19.78], [-11.39, 0.0, 21.35], [-11.39, 2.19, 22.92], [-9.51, 1.09, 25.89], [-11.38, 0.02, 27.53], [-11.31, 2.24, 29.16], [-5.69, 1.1, 7.45], [-7.6, -0.01, 9.01], [-7.59, 2.19, 10.57], [-5.69, 1.1, 13.59], [-7.59, 0.0, 15.16], [-7.59, 2.19, 16.72], [-5.69, 1.1, 19.78], [-7.59, 0.0, 21.35], [-7.59, 2.19, 22.92], [-5.73, 1.1, 25.88], [-7.62, -0.03, 27.43], [-7.59, 2.19, 29.04], [-7.59, 4.38, 7.45], [-9.49, 3.28, 9.01], [-9.49, -1.09, 10.57], [-7.59, 4.38, 13.59], [-9.49, 3.29, 15.16], [-9.49, -1.1, 16.72], [-7.59, 4.38, 19.78], [-9.49, 3.29, 21.35], [-9.49, -1.1, 22.92], [-7.58, 4.38, 25.89], [-9.51, 3.28, 27.38], [-9.48, -1.13, 29.04], [-1.9, 1.1, 7.45], [-3.8, -0.01, 9.01], [-3.8, 2.19, 10.57], [-1.9, 1.1, 13.59], [-3.8, 0.0, 15.16], [-3.8, 2.19, 16.72], [-1.9, 1.1, 19.78], [-3.8, 0.0, 21.35], [-3.8, 2.19, 22.92], [-1.84, 1.09, 25.93], [-3.83, 0.02, 27.37], [-3.81, 2.16, 28.99], [-3.79, 4.38, 7.45], [-5.7, 3.28, 9.01], [-5.7, -1.09, 10.57], [-3.8, 4.38, 13.59], [-5.69, 3.29, 15.16], [-5.69, -1.1, 16.72], [-3.8, 4.38, 19.78], [-5.69, 3.29, 21.35], [-5.69, -1.1, 22.92], [-3.76, 4.38, 25.89], [-5.66, 3.3, 27.44], [-5.71, -1.09, 29.1], [-11.39, -2.19, 7.45], [-0.0, 6.57, 9.01], [-0.0, 2.19, 10.57], [-11.39, -2.19, 13.59], [0.0, 0.0, 15.16], [0.0, 2.19, 16.72], [-11.39, -2.19, 19.78], [0.0, 0.0, 21.35], [0.0, 2.19, 22.92], [-11.41, -2.16, 25.92], [-13.23, 3.29, 27.5], [-13.27, -1.09, 29.18], [-13.28, 1.1, 7.45], [-1.9, 3.28, 9.01], [-1.9, 5.48, 10.57], [-13.29, 1.1, 13.59], [-1.9, 3.29, 15.16], [-1.9, 5.48, 16.72], [-13.29, 1.1, 19.78], [-1.9, 3.29, 21.35], [-1.9, 5.48, 22.92], [-13.27, 1.11, 25.97], [-1.89, 3.26, 27.49], [-1.92, 5.51, 29.07], [-1.98, 5.57, 42.98], [-12.7, 1.0, 42.66], [-4.59, 4.31, 42.16], [-2.03, 3.14, 42.22], [-0.24, 3.42, 40.23], [-2.14, 5.44, 40.15], [-2.97, 2.25, 39.56], [-4.91, 4.25, 39.43], [-3.02, 4.61, 37.64], [-0.53, 3.33, 37.52], [-1.36, 0.15, 36.91], [-3.29, 2.16, 36.78], [-1.42, 2.49, 34.99], [-3.36, 4.51, 34.88], [-13.03, 1.3, 34.36], [-1.64, 0.04, 34.19], [-4.27, 3.58, 32.3], [-1.71, 2.38, 32.22], [-2.44, 5.67, 31.7], [-13.2, 1.14, 31.68], [-10.83, -1.0, 42.98], [-8.27, 4.28, 42.66], [-0.16, 1.02, 42.16], [-10.88, 3.14, 42.22], [-9.09, 3.42, 40.23], [-11.0, -1.13, 40.15], [-11.83, 2.25, 39.56], [-0.48, 0.96, 39.43], [-11.88, -1.97, 37.64], [-9.38, 3.33, 37.52], [-10.21, 0.15, 36.91], [-12.15, 2.16, 36.78], [-10.3, 2.48, 34.95], [-12.21, -2.06, 34.86], [-8.61, -1.98, 34.33], [-10.51, 0.02, 34.11], [-13.13, -2.98, 32.29], [-10.63, 2.37, 32.12], [-11.33, -0.85, 31.42], [-8.72, 4.42, 31.6], [-6.41, 2.28, 42.98], [-3.84, 1.0, 42.66], [-9.01, 1.02, 42.16], [-6.46, -0.15, 42.22], [-4.66, 0.13, 40.23], [-6.57, 2.15, 40.15], [-7.4, -1.04, 39.56], [-9.34, 0.96, 39.43], [-7.45, 1.32, 37.64], [-4.96, 0.04, 37.52], [-5.78, 3.43, 36.91], [-7.72, -1.13, 36.78], [-5.87, -0.8, 34.95], [-7.79, 1.22, 34.85], [-4.17, 1.31, 34.33], [-6.08, 3.32, 34.17], [-8.71, 0.31, 32.25], [-6.15, -0.92, 32.07], [-6.89, 2.41, 31.64], [-4.31, 1.15, 31.57]], "largest_force_eV_per_A": 0.022}, "notes_on_the_results": {"warnings": ["The Fermi level has reached r²SCAN's own conduction band, whose carriers hold it back, so the barriers are less sure. The edges are read just behind the relaxed atoms."]}, "run_times": ["structure search with the learned potential PET-MAD and D3 (144 atoms): 159 s on 16 vCPUs (AMD EPYC).", "r²SCAN+rVV10 potentials and edges of a bulk crystal in our DFT code (3 atoms): 6 s on 16 vCPUs (AMD EPYC).", "HSE06 band edges of a bulk crystal in our DFT code (3 atoms): 7 s on 16 vCPUs (AMD EPYC).", "r²SCAN+rVV10 relaxation of a slab in our DFT code, 3 runs (60 to 144 atoms): 71 to 1,122 s each on 16 vCPUs (Intel Xeon).", "r²SCAN+rVV10 single point of a slab in our DFT code (144 atoms): 256 s on 60 vCPUs (AMD EPYC).", "r²SCAN+rVV10 single point of a slab in our DFT code, 2 runs (60 to 84 atoms): 66 to 118 s each on 16 vCPUs (AMD EPYC)."]}